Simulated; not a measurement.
{"property": "the binding of an adsorbed atom to a step, and its effect on the step's energy", "crystal": "TiN, in the rock salt structure", "terrace": "(100)", "step": "the step along [010]", "guest": "F", "series": ["Adsorbed atoms at the step along [010] on TiN(100), by the guest", "F adsorbed at steps, by the surface and its step"], "method": "Plane-wave PAW DFT in VASP 6.6.1, in r²SCAN+rVV10, PBEsol and RPBE, with the datasets N, F and Ti_pv (made for PBE), a cutoff of 500 eV and 0.3 eV of first-order Methfessel–Paxton smearing, from which the energies are extrapolated to none. In rVV10, b is 11.95. PBEsol relaxed the atoms, keeping their symmetry, until no force passed 0.016 eV/Å, with rough real-space projectors and 12 k-points in the whole zone. Each method's energy is a single point on that structure, stretched to the method's own bulk lattice, on 20 k-points in PBEsol and as dense a mesh in the others. The runs have no spin. There is no spin–orbit, zero-point or thermal term. No reconstruction was tried, though some real faces and edges have one. The slab is a (501) vicinal face of 100 atoms, about 5 layers thick with its lowest 48 atoms held, whose terraces are 10.5 Å wide. It has one guest in each 8.4 Å along the steps. All sites share that cell and k-mesh, and the single points have a dipole correction.", "definitions": "The guest was relaxed from 5 hollow, bridge and top sites in the terrace's middle, and from 14 at the step: the hollows beside its edge or its foot, which is the lower terrace's first bare row, and the edge's bridges and tops, with the bridges between edge and foot. Hollows include the threefold ones beside each N atom. Of those starts, 11 were stopped after at most 15 steps, while still moving and over 0.5 eV above the lowest at the same place. Starts that ended alike are listed once, and one that slid to a repeat of a terrace's site nearer to a step is left out, though it can lie lower. Up to three sites at each place, within 0.15 eV of its lowest, then had each method's single point. No vibrations were calculated, so some sites may be saddles. Sites under the surface, at kinks or in place of a host's atom weren't tried, and may lie lower. The binding is the lowest energy in the terrace's middle less the lowest at the step, so a positive one means that the guest gathers at steps. The ratio of occupancies is the Boltzmann factor of that alone, for dilute guests in equilibrium. The change in the step's energy is for moving one guest from the terraces to each 8.4 Å of step. Distances are PBEsol's, with the edge and the terrace's plane taken at the unrelaxed sites, and neighbours' coordinates are along the step, across it towards the lower terrace, and up from the terrace. A change in the work function is from the clean slab's, is converged only to about 0.04 eV, and is left out where a run's density hadn't settled enough for that.", "known_errors": "This method missed our check against 30 observations of whether a guest gathers at steps, which asked it to beat always guessing steps. The sign of r²SCAN+rVV10's binding was right in 27 of the 29 that it was run on, and PBEsol's and RPBE's in 28 of 30, exactly as many as by that guess. Every wrong sign was that of a binding within about 0.06 eV of zero, and r²SCAN+rVV10's for Fe in Pt compared unlike magnetic states. The test is weak: only two of the observed guests stay on terraces, several were seen as rows and not as single atoms, and it doesn't test the binding's size. Those counts are for our usual k-mesh. On a denser one, r²SCAN+rVV10's binding of S on Cu(100) goes from just under zero to 0.02 eV, which makes that sign wrong too. The cell's size is the largest numerical error that we found. In PBEsol tests of guests on Cu, Mo and Ru, terraces about 1.5 times as wide moved the binding by 0.01 to 0.12 eV, which is 5 to 40% of those over 0.1 eV. From five to seven layers, that of Cu in Mo ranged from 0.30 to 0.35 eV. From five to eight, that of In in Cu fell from 0.13 to 0.09 eV, though on a denser k-mesh only from 0.11 to 0.10. Denser meshes moved four guests' bindings by at most 0.02 eV (17%), but that of S on a thinner slab of Cu(100) from 0.03 to 0.06 eV. For 40 guests on Cu and Ag that we chose for their sensitivity to the mesh, one 1.4 times as dense each way as our usual one moved the bindings by a median of 0.03 eV and by at most 0.05 eV, and those over 0.1 eV by 4 to 30%. On Al, a mesh 1.7 times as dense each way as our usual one moved them by up to 0.05 eV, which took that of Ag from 0.25 to 0.20 eV (20%). Relaxing in each method moved those of In and O on Cu, which have no spin, by under 0.01 eV (5%). In r²SCAN+rVV10 it lowered that of Mo in Cu, whose moment differs between methods, by 0.03 eV (19%). Randomly moved starts found no lower site in four cases.", "binding_to_the_step_eV": {"r²SCAN+rVV10": 0.95, "PBEsol": 0.88, "RPBE": 0.73}, "agreement": "The methods agree on its sign, and their range is 25% of their mean.", "lowest_at_the_step": {"r²SCAN+rVV10": "site 2", "PBEsol": "site 2", "RPBE": "site 2"}, "check_of_the_k_mesh": "On the relaxations' mesh, which is about 1.5 times as coarse each way, PBEsol's binding changes by +0 meV (0%), and its energies relative to the terrace by up to 0 meV. The values' own mesh usually errs by much less.", "log10_of_the_ratio_of_the_best_step_site's_occupancy_to_the_best_terrace_site's": {"25 °C": {"r²SCAN+rVV10": 16.1, "PBEsol": 14.9, "RPBE": 12.4}, "200 °C": {"r²SCAN+rVV10": 10.1, "PBEsol": 9.4, "RPBE": 7.8}, "400 °C": {"r²SCAN+rVV10": 7.1, "PBEsol": 6.6, "RPBE": 5.5}}, "change_in_the_step's_energy_at_this_coverage_meV_per_ang": {"r²SCAN+rVV10": -112, "PBEsol": -105, "RPBE": -86}, "clean_step_energy_from_thicker_slabs_meV_per_ang": {"r²SCAN+rVV10": 243, "PBEsol": 236, "RPBE": 182}, "sites": [{"site": 1, "place": "on the terrace", "nearest_atoms": "1 Ti of the terrace at 1.84 Å", "above_the_terrace's_plane_ang": 1.97, "energy_relative_to_the_lowest_on_the_terrace_eV": {"r²SCAN+rVV10": 0.0, "PBEsol": 0.0, "RPBE": 0.0}, "change_in_the_work_function_eV": {"PBEsol": 0.69}, "neighbours_from_the_guest_ang": ["Ti 0.00 -0.01 -1.84", "N 0.00 2.07 -1.96", "N 0.00 -2.08 -1.96", "N 2.12 -0.01 -1.97", "N -2.12 -0.01 -1.97"]}, {"site": 2, "place": "at the step", "nearest_atoms": "1 Ti of the edge at 2.04 Å and 1 Ti of the foot at 2.07 Å", "beyond_the_edge_ang": 1.89, "above_the_edge_ang": -0.02, "energy_relative_to_the_lowest_on_the_terrace_eV": {"r²SCAN+rVV10": -0.95, "PBEsol": -0.88, "RPBE": -0.73}, "change_in_the_work_function_eV": {"PBEsol": 0.34}, "neighbours_from_the_guest_ang": ["Ti 0.00 -2.03 -0.09", "Ti 0.00 0.30 -2.05", "N 0.00 -1.87 -2.03", "N 2.11 0.26 -2.07", "N -2.12 0.26 -2.07", "N 2.14 -2.07 0.06", "N -2.15 -2.07 0.06", "N 0.00 2.33 -2.04"]}, {"site": 3, "place": "at the step", "nearest_atoms": "1 Ti of the edge at 1.82 Å", "beyond_the_edge_ang": 0.88, "above_the_edge_ang": 1.55, "energy_above_this_place's_lowest_in_the_relaxations_eV": {"PBEsol": 0.37}}], "clean_slab_in_PBEsol": {"work_function_eV": 2.97}, "bulk_lattices_ang": {"r²SCAN+rVV10": {"a": 4.235}, "PBEsol": {"a": 4.211}, "RPBE": {"a": 4.28}}, "run_times": ["r²SCAN+rVV10 fit of a bulk lattice, in VASP (2 atoms): 189 s on 16 vCPUs (AMD EPYC).", "PBEsol fit of a bulk lattice, in VASP (2 atoms): 48 s on 16 vCPUs (AMD EPYC).", "RPBE fit of a bulk lattice, in VASP (2 atoms): 60 s on 16 vCPUs (AMD EPYC).", "PBEsol relaxation of a slab, in VASP, 9 runs (50 to 101 atoms): 1,360 to 6,545 s each on 32 vCPUs (AMD EPYC).", "PBEsol relaxation of a slab, in VASP, which ended unfinished, 17 runs (101 atoms): 2,101 to 7,363 s each on 32 vCPUs (AMD EPYC, Intel Xeon).", "PBEsol single point of a slab, in VASP, 3 runs (100 to 101 atoms): 1,188 to 1,976 s each on 32 vCPUs (AMD EPYC).", "r²SCAN+rVV10 single point of a slab, in VASP, 2 runs (101 atoms): 1,884 to 4,274 s each on 32 vCPUs (AMD EPYC).", "RPBE single point of a slab, in VASP, 2 runs (101 atoms): 1,421 to 2,077 s each on 32 vCPUs (AMD EPYC)."]}